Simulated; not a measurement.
{"series": "S at the Σ3 (112)[1-10] symmetric tilt boundary of bcc metals", "what_changes": "the host", "about": "These values are gathered from the members' own records, and the series may have further members that aren't given here. A pair of members is compared in the methods that have both. The methods disagree on it if two put it in opposite orders, each by more than any stated margin, and it's otherwise too close to tell if one is within that margin. Signs are counted likewise. A percentage is null where the mean size is within the margin. Agreement between methods doesn't show that they're right.", "quantities": [{"quantity": "segregation energy, in eV: the guest's lowest form at the boundary less its lowest in the bulk, so negative where it's bound", "methods_and_checks": ["r²SCAN relaxations, from a learned potential's search, with the other methods as single points on those structures, scaled to their own lattices. They're at 0 K, with one guest in a small periodic cell. In our tests on 14 cases in metals, twice the area moved the lowest segregation energy by 0.04 eV on average (6% of the mean size, and at most 0.20 eV), and the change in the work of separation by 0.05 eV on average (5% of the mean size, and at most 0.39 eV). Harder searches on other potentials found a form over 0.05 eV lower, in the bulk or at the boundary, in none of 40 random cases, and on the faces in 1 of 40. This sort missed its lab check, of segregation energies in metals. Differences between guests' enthalpies in one metal were off by 0.43 eV, or 139% of their measured size. The median of three of our higher-energy boundaries stood for a polycrystal. Ours is the lowest site's energy at 0 K, while a measurement is made hot, and averages over many sites."], "members": [{"member": "Mo", "r²SCAN": -0.66, "PBEsol": -0.53, "RPBE": -0.54}, {"member": "W", "r²SCAN": -0.74, "PBEsol": -0.55, "RPBE": -0.56}], "agreement": {"margin": 0.05, "all methods": {"on_each_member's_sign": {"agree": 2, "disagree": 0}, "on_each_pair's_order": {"agree": 0, "disagree": 0, "too_close_to_tell": 1}}, "PBEsol against r²SCAN": {"on_each_member's_sign": {"agree": 2, "disagree": 0}, "on_each_pair's_order": {"agree": 0, "disagree": 0, "too_close_to_tell": 1}, "mean_difference": 0.16, "mean_absolute_difference_as_percent_of_the_mean_size": 22.9, "mean_absolute_difference_in_changes_between_members_as_percent_of_their_mean_size": 75.0}, "RPBE against r²SCAN": {"on_each_member's_sign": {"agree": 2, "disagree": 0}, "on_each_pair's_order": {"agree": 0, "disagree": 0, "too_close_to_tell": 1}, "mean_difference": 0.15, "mean_absolute_difference_as_percent_of_the_mean_size": 21.4, "mean_absolute_difference_in_changes_between_members_as_percent_of_their_mean_size": 75.0}}}, {"quantity": "change in the ideal work of separation, in eV for each guest, when the boundary is parted into two free faces, with the guest in its lowest form on or just under either face", "methods_and_checks": ["r²SCAN relaxations, from a learned potential's search, with the other methods as single points on those structures, scaled to their own lattices. They're at 0 K, with one guest in a small periodic cell. In our tests on 14 cases in metals, twice the area moved the lowest segregation energy by 0.04 eV on average (6% of the mean size, and at most 0.20 eV), and the change in the work of separation by 0.05 eV on average (5% of the mean size, and at most 0.39 eV). Harder searches on other potentials found a form over 0.05 eV lower, in the bulk or at the boundary, in none of 40 random cases, and on the faces in 1 of 40. This sort passed its lab check, of the sign of a guest's effect on cohesion in metals. Most of those measurements are loose, and the size of the change is unchecked."], "members": [{"member": "Mo", "r²SCAN": -3.71, "PBEsol": -3.33, "RPBE": -3.49}, {"member": "W", "r²SCAN": -4.89, "PBEsol": -4.28, "RPBE": -4.66}], "agreement": {"margin": 0.05, "all methods": {"on_each_member's_sign": {"agree": 2, "disagree": 0}, "on_each_pair's_order": {"agree": 1, "disagree": 0}}, "PBEsol against r²SCAN": {"on_each_member's_sign": {"agree": 2, "disagree": 0}, "on_each_pair's_order": {"agree": 1, "disagree": 0}, "mean_difference": 0.495, "mean_absolute_difference_as_percent_of_the_mean_size": 11.5, "mean_absolute_difference_in_changes_between_members_as_percent_of_their_mean_size": 19.5}, "RPBE against r²SCAN": {"on_each_member's_sign": {"agree": 2, "disagree": 0}, "on_each_pair's_order": {"agree": 1, "disagree": 0}, "mean_difference": 0.225, "mean_absolute_difference_as_percent_of_the_mean_size": 5.2, "mean_absolute_difference_in_changes_between_members_as_percent_of_their_mean_size": 0.8}}}]}